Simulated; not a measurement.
{"series": "Pairs of an interstitial H with a defect on a site of Hf in polar Hf0.5Zr0.5O2 with its cations ordered, at the charge -1", "what_changes": "the partner", "about": "These values are gathered from the members' own records, and the series may have further members that aren't given here. A pair of members is compared in the methods that have both. The methods disagree on it if two put it in opposite orders, each by more than any stated margin, and it's otherwise too close to tell if one is within that margin. Signs are counted likewise. A percentage is null where the mean size is within the margin. Agreement between methods doesn't show that they're right.", "quantities": [{"quantity": "the relaxation volume with the Fermi level tied to the valence band's edge, in Å³", "methods_and_checks": ["Plane-wave PAW DFT, from supercells' stresses, with each method on its own lattice. Against measurements, and as a share of their mean size, HSE06 missed the volumes of 12 dopants in Si, Ge, GaAs and diamond by 20% on average, the pressure shifts of 16 levels in Si, Ge, GaAs and InP by 19%, and the traceless dipoles of 6 defects in Si and diamond by 26%, with every clear sign right. Most of those levels' shifts are largely the band's own. No other host was checked, and so no oxide or nitride."], "members": [{"member": "Mg on a site of Hf", "HSE06": 2.0, "DD-r²SCAN": 1.8, "r²SCAN": 1.9}, {"member": "Si on a site of Hf", "HSE06": 7.6, "DD-r²SCAN": 7.5, "r²SCAN": 7.6}, {"member": "Sr on a site of Hf", "HSE06": 14.9, "DD-r²SCAN": 14.8, "r²SCAN": 15.0}, {"member": "Ta on a site of Hf", "HSE06": 1.8, "DD-r²SCAN": 1.9, "r²SCAN": 2.2}, {"member": "W on a site of Hf", "HSE06": 3.1, "DD-r²SCAN": 3.2, "r²SCAN": 3.3}, {"member": "a vacancy of Hf", "HSE06": 4.7, "DD-r²SCAN": 4.8, "r²SCAN": 4.7}], "agreement": {"margin": 0.7, "all methods": {"on_each_member's_sign": {"agree": 6, "disagree": 0}, "on_each_pair's_order": {"agree": 14, "disagree": 0, "too_close_to_tell": 1}}, "DD-r²SCAN against HSE06": {"on_each_member's_sign": {"agree": 6, "disagree": 0}, "on_each_pair's_order": {"agree": 14, "disagree": 0, "too_close_to_tell": 1}, "mean_difference": -0.0167, "mean_absolute_difference_as_percent_of_the_mean_size": 2.1, "mean_absolute_difference_in_changes_between_members_as_percent_of_their_mean_size": 2.7}, "r²SCAN against HSE06": {"on_each_member's_sign": {"agree": 6, "disagree": 0}, "on_each_pair's_order": {"agree": 14, "disagree": 0, "too_close_to_tell": 1}, "mean_difference": 0.1, "mean_absolute_difference_as_percent_of_the_mean_size": 2.3, "mean_absolute_difference_in_changes_between_members_as_percent_of_their_mean_size": 3.8}}}]}